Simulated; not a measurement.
{"reaction": "Mo(SiH3)Cl5 → MoCl5 + SiH3", "what": "Loss of SiH3 from pentachloro(silyl)molybdenum as a radical, in the gas", "ligands": {"SiH3": "silyl"}, "about": "Each species is calculated as one uncharged molecule in vacuum, in its lowest form found, whatever its form in a real solid, liquid or vapour. Molecules are chosen to fill series, and some have never been made.", "series": ["Loss of X from MoCl5X as a radical, in the gas"], "method": {"program": "The DFT code, in Gaussian basis sets, with all electrons and scalar relativity (X2C).", "structures": "Shapes, conformers and spins were searched with the learned potential OrbMol-v2. The lowest few of each spin were then relaxed in PBE0-D3(BJ), which also gave the harmonic vibrations. That used x2c-TZVPPall on C and H, and the energies' basis on other atoms."}, "no_result": "No intact minimum of Mo(SiH3)Cl5 was found: in PBE0-D3(BJ) it rearranged as it relaxed, with 1 Cl–Si bond formed.", "run_times": ["search over shapes, conformers and spins, with the learned potential OrbMol-v2, 3 runs (4 to 10 atoms): 11 to 31 s each on 4 vCPUs (AMD EPYC).", "PBE0-D3(BJ) relaxations and vibrations, in the DFT code (10 atoms): 267 s on 8 vCPUs (AMD EPYC).", "PBE0-D3(BJ) relaxations and vibrations, in the DFT code, 2 runs (4 to 6 atoms): 9 to 1,957 s each on 4 vCPUs (AMD EPYC).", "single points in four functionals, with PBE0's charges and bond orders, in the DFT code, 2 runs (4 to 6 atoms): 11 to 144 s each on 4 vCPUs (AMD EPYC)."]}